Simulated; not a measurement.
{"reaction": "MoCl4 + Al(C2H5)3 → Mo(C2H5)Cl3 + Al(C2H5)2Cl", "what": "Exchange of ligands in the gas: Cl on Mo changes places with C2H5 on the Al of Al(C2H5)3.", "about": "One reaction of two uncharged molecules in the gas. The first is a precursor for atomic layer or chemical vapour deposition, a fragment of one or the product of its earlier exchanges, and the other a co-reactant, etchant, by-product or radical that it may meet. Such reactions run where doses overlap, and are only analogues of those on a surface. The reaction was listed by rule, so the same pair may react faster in another way, and its molecules may never have been made. Each is taken as a monomer, though some, such as BH3 and many of Al's, dimerise. Formulas show which atoms are joined, and no multiple bonds.", "method": {"program": "PySCF 2.15.1, in Gaussian basis sets with density fitting. Elements beyond Kr have scalar-relativistic core potentials, and lighter ones no relativity.", "search": "The learned potential OrbMol-v2 searched each molecule's shapes, conformers and spins. It sought the path from random guesses with the bonds half made, and by drawing the free molecules together, and followed each saddle down on both sides. Isomers of one complex are taken to interconvert freely.", "structures": "The lowest few forms of each molecule and the lowest path's saddles were relaxed in ωB97X-D3(BJ), in def2-TZVP with def2-SVP on C and H. So were that path's intermediates, and the reactants' complex and the deepest one where the potential binds them by over 34 kJ/mol, in one whole spin. That functional also gave the harmonic vibrations (by finite differences), the dipoles, the Mayer bond orders and the Hirshfeld charges, whose free atoms are spherical, spin-restricted Hartree–Fock ones. A structure that is marked as repeated is ωB97X-V's instead, as are its vibrations.", "energies": "Single points on those structures in def2-TZVPD, with no counterpoise correction. ωB97M-V is the main method, and each molecule has the spin that is lowest in it. Open shells are unrestricted, and so is a singlet saddle, pair's complex or molecule with a partly filled d shell, where ωB97X-D3(BJ) finds that lower. Those states were tested for stability only in that functional, from which the others start. The d⁰ molecules of Cr, Ru and Os were tested too, unless a doubt says otherwise, but are taken as open shells only where all four functionals prefer that by 8 kJ/mol or more, since exact exchange favours it. Other singlet molecules are restricted and untested. r²SCAN has no exact exchange, and usually puts barriers too low. Spin–orbit coupling is left out, but for the levels of free O, OH and halogen atoms, which are from separate first-order PBE0 runs in our DFT code.", "CCSD(T)": "On restricted Hartree–Fock orbitals with a frozen core, in def2-TZVPP, plus MP2's change on going to def2-QZVPP. It isn't extrapolated to a complete basis. Transition metals' outer s and p shells, and the d shells of Ga to Br and In to I, are correlated in these valence bases with no counterpoise correction, which overbinds their saddles and complexes (by up to 26 kJ/mol, or 39%, in a few tests in MP2).", "thermal_terms": "Ideal gases at 1 bar, of rigid rotors with unscaled harmonic vibrations, each in one conformer. The entropy of modes under about 100 cm⁻¹ is damped by Grimme's formula. All the methods share these terms.", "rates": "Transition-state theory from the free reactants over each saddle, with Eckart's tunnelling. That is in series with their meeting, as hard spheres 5 Å across, and with the products' parting, by detailed balance with such a meeting (or for a single product, with its falling apart at kT/h). They're forward rates, in the limit of high pressure, with any complex in a steady state. An error of 10 kJ/mol changes one eightfold at 300 °C. The shared entropies' error can be tenfold too, and isn't in the spread."}, "known_errors": ["Against measurements on small molecules, ωB97M-V missed three of our five marks. Its reaction enthalpies are off by 7 kJ/mol on average (8%) in 27 cases with no transition metal, which passed, and by 20 (24%) in 14 with one, which missed. Its 16 rates of abstraction are off threefold on average, which passed. Its 12 other rates are off twentyfold, and their changes between like cases by 106%, which missed. The worst are its only two of transition metals: Ti(NMe2)4 with NH3 is ten million times too slow, for no known reason, and Fe(CO)4 with H2, which changes spin, 20,000 times too fast. Its 20 activation energies are off by 7 kJ/mol (42%), which missed. In that order CCSD(T), which lacks that Ti case, is off by 6%, 16%, elevenfold, eightfold and 21%. Four more cases have no calculated rate. Nearly all the rates are of silanes and germanes, and none is of Mo, W, Ru, Rh or Ir, nor of an exchange between centres, a silylation, an addition to an oxo or a transfer of O.", "In 47 random cases with a rate, most of them small, a separate search from other random starts gave one over ten times higher in 1 (2%), by 300,000 times, and over ten times lower in 2.", "DFT refines only the potential's lowest saddle for a stage, unless that fails. "], "molecules": {"MoCl4": {"spin": "triplet", "other_spins_over_it_kJ_mol": {"singlet, as one determinant that mixes spins (⟨S²⟩ is 1.00 in ωB97M-V), so the pure spin's gap can be twice this": {"ωB97M-V": 33.9, "PW6B95-D3(BJ)": 32.3, "PBE0-D3(BJ)": 35.2, "r²SCAN-D4": 42.2}}, "reacting_bonds": ["Mo–Cl 2.22 Å, order 1.12"], "charges_e": ["Mo +0.61"], "dipole_D": 0.01, "symmetry_number": 12}, "Al(C2H5)3": {"spin": "singlet", "reacting_bonds": ["Al–C 1.96 Å, order 1.03"], "charges_e": ["Al +0.57"], "dipole_D": 0.0, "symmetry_number": 3}, "Mo(C2H5)Cl3": {"spin": "triplet", "other_spins_over_it_kJ_mol": {"singlet, as one determinant that mixes spins (⟨S²⟩ is 0.99 in ωB97M-V), so the pure spin's gap can be twice this": {"ωB97M-V": 40.3, "PW6B95-D3(BJ)": 37.8, "PBE0-D3(BJ)": 43.7, "r²SCAN-D4": 52.5}}, "reacting_bonds": ["Mo–C 2.06 Å, order 1.10"], "charges_e": ["Mo +0.61"], "dipole_D": 2.13, "symmetry_number": 1}, "Al(C2H5)2Cl": {"spin": "singlet", "reacting_bonds": ["Al–Cl 2.11 Å, order 1.14"], "charges_e": ["Al +0.56"], "dipole_D": 2.16, "symmetry_number": 2}}, "reaction_enthalpy_at_298_K_kJ_mol": {"ωB97M-V": -82.6, "PW6B95-D3(BJ)": -77.6, "PBE0-D3(BJ)": -79.6, "r²SCAN-D4": -77.8, "CCSD(T)": -84.3, "range": "6.7 kJ/mol, 8% of their mean size", "signs": "agree"}, "of_which_zero_point_kJ_mol": 1.6, "reaction_entropy_at_298_K_J_mol_K": 18.7, "ωB97M-V_reaction_free_energy_at_1_bar_kJ_mol": {"100 °C": -89.8, "200 °C": -92.0, "300 °C": -94.2, "400 °C": -96.6}, "paths": [{"whole_spin": "triplet", "tries": 256, "path": "The lowest that one search found. A lower one may exist.", "another_search": "Those tries were in two searches, of which the other gave a path that DFT didn't confirm whole.", "stages": [{"no_barrier": "On the potential the free reactants can fall together into an intermediate with both the old and the new bonds with no barrier. ωB97X-D3(BJ) single points at 15 places on that approach, from +5 to -84 kJ/mol over those molecules in their lowest spins, show none over 4 kJ/mol, though one between two of them wouldn't show, and that functional and basis tend to bind more than ωB97M-V does."}, {"repeated": "So it was repeated in ωB97X-V, which gave any structure and vibrations here.", "saddle_between": "an intermediate with both the old and the new bonds and the products' complex, by descents in DFT", "imaginary_mode_cm-1": "47i", "enthalpy_over_the_free_reactants_at_298_K_kJ_mol": {"ωB97M-V": -106.5, "PW6B95-D3(BJ)": -114.2, "PBE0-D3(BJ)": -109.7, "r²SCAN-D4": -103.3, "range": "10.9 kJ/mol, 10% of their mean size", "signs": "agree"}, "of_which_zero_point_kJ_mol": 6.7, "entropy_at_298_K_J_mol_K": -202.8, "parting": ["Mo–Cl 2.59 Å, order 0.52", "Al–C 2.23 Å, order 0.33"], "forming": ["Mo–C 2.21 Å, order 0.80", "Al–Cl 2.23 Å, order 0.73"], "other_bonds_between_the_two": ["Mo–Al 2.87 Å, order 0.14"], "charge_on_the_first_reactants_atoms_e": -0.12, "spin_on_them": 1.96}]}], "rates": {"°C": [100, 200, 300, 400], "log10_rate_constant_cm3_per_molecule_and_s": {"ωB97M-V": [-9.6, -9.5, -9.5, -9.5], "PW6B95-D3(BJ)": [-9.6, -9.5, -9.5, -9.5], "PBE0-D3(BJ)": [-9.6, -9.5, -9.5, -9.5], "r²SCAN-D4": [-9.6, -9.5, -9.5, -9.5], "range": [0.0, 0.0, 0.0, 0.0]}, "ωB97M-V_log10_chance_per_collision": [0.0, 0.0, 0.0, 0.0], "ωB97M-V_limited_at_300_°C_by": "the reactants' meeting, so this is only a ceiling, and the need to line up can make the real rate far lower", "ωB97M-V_tunnelling_factor_at_the_highest_saddle": [1.0, 1.0, 1.0, 1.0]}, "doubts": ["Some of these results are doubtful; see the notes after them."], "notes_on_the_results": {"doubts": ["Only one of the two searches found the lowest saddle, and it found no other near it. So this pair's saddles are easily missed, and a far lower one may exist.", "Its highest saddle lies below the free reactants in electronic energy, where transition-state theory overstates the rate."]}, "run_times": ["search over shapes, conformers and spins, with the learned potential OrbMol-v2, 4 runs (5 to 22 atoms): 18 to 98 s each on 4 vCPUs (AMD EPYC).", "ωB97X-D3(BJ) relaxations and vibrations, and single points in four functionals, in PySCF (5 atoms): 1,090 s on 16 vCPUs (AMD EPYC).", "ωB97X-D3(BJ) relaxations and vibrations, and single points in four functionals, in PySCF, 3 runs (11 to 22 atoms): 462 to 1,506 s each on 8 vCPUs (AMD EPYC).", "search for a reaction's path, with the learned potential OrbMol-v2, 2 runs (27 atoms): 900 to 3,298 s each on 16 vCPUs (AMD EPYC, Intel Xeon).", "ωB97X-D3(BJ) saddle search and vibrations, and single points in four functionals, in PySCF, 2 runs (27 atoms): 14,422 to 32,933 s each on 16 vCPUs (AMD EPYC).", "ωB97X-V saddle search and vibrations, and single points in four functionals, in PySCF, 2 runs (27 atoms): 25,533 to 43,793 s each on 32 vCPUs (AMD EPYC, Intel Xeon).", "ωB97X-D3(BJ) relaxation of a complex, its vibrations, and single points in four functionals, in PySCF, 5 runs (27 atoms): 7,294 to 10,939 s each on 16 vCPUs (AMD EPYC).", "ωB97X-D3(BJ) single points along a path, in PySCF (27 atoms): 2,362 s on 16 vCPUs (AMD EPYC).", "ωB97X-V relaxation of a complex, its vibrations, and single points in four functionals, in PySCF (27 atoms): 11,150 s on 32 vCPUs (AMD EPYC).", "CCSD(T) in a triple-zeta basis, and MP2 in that and a quadruple-zeta one, in PySCF, 2 runs (5 to 16 atoms): 795 to 1,144 s each on 16 vCPUs (AMD EPYC, Intel Xeon).", "CCSD(T) in a triple-zeta basis, and MP2 in that and a quadruple-zeta one, in PySCF, 2 runs (11 to 22 atoms): 1,993 to 6,628 s each on 32 vCPUs (AMD EPYC)."]}